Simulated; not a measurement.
{"formula": "Zn3AsAt3", "space_group": "Pm", "property": "relaxed structure and formation energy", "method": {"name": "r²SCAN+rVV10", "program": "our DFT code", "known_error": "On compounds with a large volume per atom in our tests, it missed measured formation enthalpies by 0.06 eV per atom and volumes by 1.7% on average."}, "notes": ["A learned potential took the relaxation's first steps, and DFT finished it. No distortion of lower symmetry was looked for, except any that an order of spins or orbitals brings, so the crystal may be unstable against one.", "The values with spin–orbit coupling rest on a further run, with no atom moved. All the others leave it out. In our tests on six compounds, our DFT code and VASP differed by 0.01 eV per atom on average in the coupling's effect on the formation energy.", "The hull is built from a list of measured and predicted phases of these elements, in the same method. Most of those were relaxed by a learned potential and then loosely by DFT, which in a few left the potential's cell as it was.", "A label such as Zn1 counts that element's sites, in the structure's order.", "Our list of phases has no other structure of this formula, so none was compared.", "Nearly all the compounds of At from which the hull is built are copies of like elements' compounds, so a missing competing phase is likelier than usual.", "Spin–orbit coupling, left out unless a result names it, is strong in At. In our r²SCAN tests it raised four astatides' formation energies by 0.2 eV per At atom, lowered KAtF₄'s by as much, and narrowed the astatides' gaps by up to 0.9 eV.", "Astatine has no stable isotope, so this crystal is radioactive.", "The gap in r²SCAN+rVV10 is typically 20 to 30% too narrow, by our tests.", "With spin–orbit coupling a gap in r²SCAN+rVV10 is usually too narrow, so it needn't be nearer the real one than the gap without."], "structure": {"cell": {"a": 7.074, "b": 4.249, "c": 7.482, "beta": 90.11}, "sites": [["Zn", "1a", 0, 0, 0], ["Zn", "1a", 0.4607, 0, 0.7364], ["Zn", "1b", 0.028, 0.5, 0.592], ["As", "1a", 0.1253, 0, 0.7059], ["At", "1a", 0.6232, 0, 0.0628], ["At", "1b", 0.1363, 0.5, 0.2134], ["At", "1b", 0.626, 0.5, 0.5426]], "relaxed_in": "r²SCAN+rVV10", "before_relaxation": {"source": "a guess, made by putting other elements into another crystal's structure, with its cell estimated from like compounds, by learned potentials and a fit to DFT's volumes", "space_group": "Pm", "cell": {"a": 7.132, "b": 4.282, "c": 7.547, "beta": 90.3}, "sites": [["Zn", "1a", 0, 0, 0], ["Zn", "1a", 0.4519, 0, 0.7328], ["Zn", "1b", 0.0237, 0.5, 0.588], ["As", "1a", 0.118, 0, 0.7051], ["At", "1a", 0.6217, 0, 0.0585], ["At", "1b", 0.1284, 0.5, 0.2147], ["At", "1b", 0.6237, 0.5, 0.5463]]}}, "values": {"formation_energy_eV_per_atom": -0.376, "energy_above_hull_meV_per_atom": 0, "band_gap_eV": 1.43, "gap_is_direct": true, "least_direct_gap_eV": 1.43, "density_g_per_cm3": 6.65, "volume_Å3_per_atom": 32.13, "magnetic_order": "none", "formation_energy_with_spin_orbit_eV_per_atom": -0.297, "band_gap_with_spin_orbit_eV": 0.8, "least_direct_gap_with_spin_orbit_eV": 0.8, "dimensions_of_bonding": 3, "is_polar": true, "nearest_neighbours_Å": {"Zn–As": 2.37, "Zn–At": 2.7}, "neighbours": {"Zn1 and Zn2": "1 As at 2.37 to 2.38 Å and 3 At at 2.70 to 2.83 Å [ZnAsAt₃ tetrahedron, angles 97 to 122°]", "Zn3": "2 As at 2.39 Å (125° apart) and 2 At at 2.87 and 2.94 Å [ZnAs₂At₂ tetrahedron, angles 98 to 125°]", "As": "4 Zn (1 at 2.37, 1 at 2.38 and 2 at 2.39 Å)", "At1": "2 Zn at 2.70 and 2.71 Å (105° apart)", "At2 and At3": "3 Zn at 2.83 to 2.94 Å"}, "shortest_distances_of_other_pairs_Å": {"Zn–Zn": 3.72}, "lowest_mixture_of_other_formulas": [{"formula": "Zn2AsAt", "space_group": "I-42d", "share_of_atoms": 0.571, "formation_energy_eV_per_atom": -0.304, "structure_is_by_analogy": true}, {"formula": "ZnAt2", "space_group": "I4_1/acd", "share_of_atoms": 0.429, "formation_energy_eV_per_atom": -0.46, "structure_is_by_analogy": true}], "energy_above_that_mixture_meV_per_atom": -5}, "notes_on_the_results": {"notes": ["The formation energy is relative to hcp Zn, grey As and solid At₂ (a calculated form, as the solid has never been made).", "The relaxed crystal is itself among the listed phases, one built by analogy with a form of Cd₃AsI₃.", "No moments survive from a start with parallel spins.", "The band gap is direct, at Γ."]}, "run_times": {"relaxation_and_ground_state": ["The learned potential PET-MAD, first guess at the structure, which DFT may not use (7 atoms): 11 s on 4 vCPUs (AMD EPYC).", "Our DFT code, r²SCAN+rVV10 single point, 3 runs (7 atoms): from 31 s (24 k-points) to 1.8 min (48 k-points, spin-polarised) on 4 vCPUs (Intel Xeon), summing to 3.8 min.", "Our DFT code, r²SCAN+rVV10 relaxation (7 atoms, 48 k-points, 12 steps): 7.2 min on 4 vCPUs (Intel Xeon).", "Our DFT code, r²SCAN+rVV10 single point with band energies (7 atoms, 48 k-points, bands at 94 k-points): 23 s on 16 vCPUs (Intel Xeon).", "Our DFT code, r²SCAN+rVV10 single point with band energies (7 atoms, 48 k-points, bands at 17 k-points): 72 s on 4 vCPUs (Intel Xeon).", "Our DFT code, r²SCAN+rVV10+SOC single point with band energies, 2 runs (7 atoms, 24 k-points): 25 s (bands at 12 k-points) and 2.8 min (with a search for the band edges over many further k-points) on 16 vCPUs (AMD EPYC).", "Together these used 1.8 vCPU-hours."]}}